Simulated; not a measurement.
{"formula": "Zr5As3S", "space_group": "P6_3/mcm", "property": "plasma frequency and Fermi velocity", "method": {"name": "r²SCAN", "program": "The DFT code and BoltzTraP2 26.3.1", "known_error": "In our tests on 28 metals, its plasma frequencies missed the measured ones by 13% in the median and were mostly too high, most of all in the magnets Fe and FeSn, at 1.7 and 2.6 times the measured."}, "notes": ["BoltzTraP2 interpolated the bands from 6400 irreducible k-points. The sums over the Fermi surface are at 300 K, without spin–orbit coupling. The plasma frequency is Drude's, unscreened. All electrons are taken to have one mean free path λ, which isn't calculated. Correlations that make electrons heavier are left out."], "values": {"plasma_frequency_eV": 3.14, "rms_fermi_velocity_1e5_m_per_s": 3.77, "resistivity_times_mean_free_path_1e-16_ohm_m2": 20.4, "lowest_plasma_frequency_eV": 2.66, "highest_plasma_frequency_eV": 3.93, "resistivity_times_mean_free_path_along_best_axis_1e-16_ohm_m2": 13.2, "resistivity_times_mean_free_path_along_worst_axis_1e-16_ohm_m2": 28.1}, "structure": {"cell": {"a": 8.048, "c": 5.948}, "sites": [["Zr", "4d", "1/3", "2/3", 0], ["Zr", "6g", 0.2597, 0, 0.25], ["As", "6g", 0.6049, 0, 0.25], ["S", "2b", 0, 0, 0]], "relaxed_in": "r²SCAN", "starting_structure": "a guess, made by putting other elements into another crystal's structure, and relaxing or resizing it with learned potentials"}, "ground_state": {"method": "r²SCAN", "program": "dft", "energy_above_hull_meV_per_atom": 98, "magnetic_order": "none"}, "notes_on_the_results": {"notes": ["The plasma frequency is 2.66 eV in the ab plane and 3.93 along c, with a root mean square of 3.14. On their own k-mesh, these sums have 0.49 states per eV and atom at the Fermi level.", "The resistivity times λ is 28.1 × 10⁻¹⁶ Ω m² in the ab plane and 13.2 along c, with a harmonic mean of 20.4."]}, "run_times": {"this_property": ["r²SCAN single point with band energies, 18 runs (18 atoms, 175 k-points): from 13 s (bands at 60 k-points) to 3.8 min (bands at 1,280 k-points) on 16 vCPUs (Intel Xeon), summing to 25 min.", "BoltzTraP2, band interpolation and Boltzmann transport, 6 runs (18 atoms, 8 bands): from 3 s (35 irreducible k-points) to 57 s (2,484 irreducible k-points) on 4 vCPUs (AMD EPYC), summing to 80 s.", "BoltzTraP2, band interpolation and Boltzmann transport (18 atoms, 8 bands, 6,400 irreducible k-points): 4.2 min on 32 vCPUs (AMD EPYC).", "Together these used 9.0 vCPU-hours."]}}